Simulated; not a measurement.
{"series": "Thermal ALD from TiBr4 and SiH2I2", "what_changes": "the film or its face", "about": "These values are gathered from the members' own records, and the series may have further members that aren't given here. A pair of members is compared in the methods that have both. The methods disagree on it if two put it in opposite orders, each by more than any stated margin, and it's otherwise too close to tell if one is within that margin. Signs are counted likewise. A percentage is null where the mean size is within the margin. Agreement between methods doesn't show that they're right.", "quantities": [{"quantity": "the width of the film's window of self-limited growth up to 400 °C, in K (25 for each temperature in it)", "methods_and_checks": ["Our own mean-field simulations of thermal ALD on one face of the film, every 25 °C from 50 to 650 °C, with rate constants from plane-wave DFT: rev-vdW-DF2's structures and vibrations, and each functional's single points. The model has only the film's own surface and buries free carbon only where a quantity says so, so it can miss the decomposition that ends a real window. It assumes that by-products never return, so that an uphill cycle can run, that a dose of Si or B limits itself, and that just one layer of a compound film can react in a cycle, and mixes freely. It also assumes that H and a co-reactant's own species don't crowd the precursor's, though in DFT's layers they do. Many windows rest on that, so a note gives rev-vdW-DF2's value with shared crowding where it differs. Each cycle has its own list of steps, whose choice can change a carbon-bearing precursor's growth hundreds of times, and decide whether there is any. A full layer can jam, since a step's products need their whole size in it, which can give a false lack of growth. Growth can be very sensitive to those sizes: making one residue 7% smaller cut one cycle's a hundredfold, and giving fragments that differ only in H their own sizes, in place of one, moved some onsets by over 200 K, in several functionals alike. Growth counts as the film's where it's near its composition, the precursor doesn't go on depositing with its residues, and no one foreign solid stays favoured, with over one atom a nm² of its foreign elements on the face, through all the doses (in unlimited growth, the precursor's) of the last cycle, or of most of the last ones where they swing. One usually is after some dose, so a real film may be impure. Growth doesn't count as self-limited where a longer dose of the precursor, or of a co-reactant with Al or Zn, was found to raise the deposit steeply, to several layers. All four functionals put every checked deposition from a halide, a carbonyl or RuO4 too far uphill, by about half of its enthalpy's mean size, so a lack of growth, or etching, may be false even where they agree. This model missed our pass mark against published processes (70% of each outcome right, and temperatures within 50 K, better than guessing their median and 75% in order). So did an earlier version, whose cases guided its changes. It ran at its own doses, on flat faces, and is fitted to no case, but wasn't built blind to any. Growth counted, self-limited or not, at any temperature that the paper tried, unless one foreign solid stayed favoured. The figures are rev-vdW-DF2's. Its new cases are too few for a pass. Of 6 processes that grew the metal, it grew it in 3, but all of those are just old cases with one more dose. In 6 that grew an oxide or a nitride, it grew no metal, but nothing else either. For 7 precursors, its temperatures of decomposition were a mean 219 K from the published ones (42% of the absolute temperature; +162 K with its sign), or 120 K (23%; +40 K) if their carbon can become graphite, against 85 K for guessing their median. Many of the published ones are only upper bounds, and one is disputed. On the old cases, which are no test of the changes, it grew the metal in 19 of the 24 that did (RPBE in 4, and rev-vdW-DF2 in 2 if every adsorbate crowds every other), and wrongly in 3 of the 11 that didn't. It was off by 78 K (16%; +58 K) in 18 lowest reported temperatures of growth, against 47 K for guessing, and by 267 K (50%; +255 K) in 8 of decomposition, or 126 K (24%; +37 K) with graphite, against 86 K. Temperatures outside 50 to 650 °C count as those ends, and without graphite 9 of the 15 precursors didn't decompose below 650 °C. Most of the processes that grew the metal burn the ligands of Ru, Rh or Ir, and none confirms the model's growth from a chloride, or of a silicide or an aluminide. The model also missed our pass mark on published processes for Co, Cu, Ni, Pt, W and four nitrides, with no silicide or aluminide among them. They were listed beforehand, but the model was then changed after runs on closely related cycles, and a few weren't calculated. In rev-vdW-DF2 it grew the metal in 13 of 15 that did (7 if every adsorbate crowds every other, and 4 in RPBE), though two of those were only a Cu precursor's own decomposition. The count stayed at 13 until more of nitrogen's steps were added, which made it 14, but that came after these results had been seen, so the gain is no test. It grew the metal in just 2 of 12 more that had been set aside as poorer tests. It grew a conducting nitride in 2 of 10 that did, and only from 450 °C. Of 28 that gave an oxide, another nitride or nothing, it wrongly grew the conductor in 11 (4 with that crowding), and nothing in 14. With O₂ or O₃ as the only co-reactant, all 12 processes of Co, Cu, Ni and W really gave oxides, but it gave the metal in 7. It was off by a mean 122 K (23% of the absolute temperature; +89 K with its sign) in 11 lowest reported temperatures of growth, most of all on the nitrides, against 79 K for guessing their median. In 11 temperatures of decomposition, many only bounds and none on Cu or Ni, it was off by 264 K (51%; +264 K), or 135 K (26%; +84 K) with graphite, against 66 K. Those figures count as 650 °C the 2 that didn't grow below that, and the 7 that didn't decompose (1 with graphite)."], "members": [{"member": "C49-TiSi₂(021)", "rev-vdW-DF2": 0.0, "r²SCAN+rVV10": 0.0, "optB88-vdW": 0.0, "RPBE": 0.0}, {"member": "C54-TiSi₂(111)", "note": "Near or below the simulated amounts of Si*, DFT's layers rebuild the face or react, so their saturation is unsure, and a real face may go on reacting.", "rev-vdW-DF2": 0.0, "r²SCAN+rVV10": 0.0, "optB88-vdW": 0.0, "RPBE": 0.0}, {"member": "C54-TiSi₂(131)", "note": "With shared crowding, 0 K. Up to 400 °C the film is etched as TiBr3 in only some functionals (400 °C in RPBE), so that may be their error.", "r²SCAN+rVV10": 0.0, "optB88-vdW": 0.0}, {"member": "TiSi(210)", "rev-vdW-DF2": 0.0, "r²SCAN+rVV10": 0.0, "optB88-vdW": 0.0, "RPBE": 0.0}]}]}